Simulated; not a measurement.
{"formula": "Sr2SnGe2", "space_group": "Cmmm", "property": "orbital make-up of the electronic states", "method": {"name": "r²SCAN, with Löwdin's projections of the states", "program": "our DFT code", "known_error": "In our tests on 61 crystals, our DFT code and VASP agreed within 0.05 eV on a centre and 1 point on a share nine times in ten, but another choice of orbitals often changes a share by 10 to 60% of itself, and typically moves a centre by 0.1 eV, or by 0.3 for an early metal's d and 0.7 for a metal's p."}, "notes": ["Our DFT code projects the states on free atoms' orbitals, made orthogonal by Löwdin's method, and our own script averages over energy, so counts and shares are approximate.", "A shell's centre is the mean energy of the middle 80% of its filled states, over all its element's atoms, and its marks are the means around their 10% and 90% points. Its count includes its share of the bonds, so a formally empty shell has one too.", "Energies are from the Fermi level, and states are counted down to −17 eV. A shell may have gaps between its marks, so its centre is a mean and needn't be a level. Weight in a distant band can pull a mark far out, and the centre too.", "Densities of states are of both spins, and are converged to about 5%, except beside narrow peaks and in dips. Those at the Fermi level are averaged over about 0.1 eV, so beside a steep edge they take in its tail.", "The rest of the states lies in shells that aren't named, such as most elements' outer s, or in no orbital, as between the atoms. Most metals' empty p shells aren't projected on, so their neighbours' counts and shares take in part of that weight.", "The empty d shell of Sr is projected on for the shares, and not for the counts.", "The d shell of Sr is wide enough to take in part of the neighbours' states, so its weight at the Fermi level can be too high.", "These states are calculated without spin–orbit coupling, which would split Sn 5p."], "caution": "The crystal's structure or ground state is in some doubt; see the notes after the results.", "structure": {"cell": {"a": 4.022, "b": 14.984, "c": 4.685}, "sites": [["Sr", "4i", 0, 0.1283, 0], ["Sn", "2c", 0.5, 0, 0.5], ["Ge", "4j", 0, 0.3, 0.5]], "relaxed_in": "r²SCAN", "starting_structure": "a guess, made by putting other elements into another crystal's structure, and relaxing or resizing it with learned potentials"}, "values": {"filled_shells": {"Sn 5s": {"electrons_per_atom": 1.7, "centre_eV": -6.83, "lower_mark_eV": -8.4, "upper_mark_eV": -2.8}, "Sn 5p": {"electrons_per_atom": 3.2, "centre_eV": -1.82, "lower_mark_eV": -4.6, "upper_mark_eV": -0.5}, "Ge 4s": {"electrons_per_atom": 1.5, "centre_eV": -8.57, "lower_mark_eV": -10.9, "upper_mark_eV": -3.8}, "Ge 4p": {"electrons_per_atom": 3.3, "centre_eV": -2.75, "lower_mark_eV": -7.3, "upper_mark_eV": -0.8}}, "states_at_the_fermi_level_per_eV_per_atom": 0.29, "mean_states_per_eV_per_atom_in_ranges_from_the_fermi_level": {"−1.5 to 0 eV": 0.45, "−0.3 to 0 eV": 0.32, "0 to 0.3 eV": 0.29, "0 to 1.5 eV": 0.42}, "shares_at_the_fermi_level_percent": {"Sr 4d": 32, "Ge 4p": 31, "Sn 5p": 26, "Sn 5s": 4, "Ge 4s": 4, "the rest": 4}, "states_at_the_fermi_level_per_eV_per_atom_of_its_element": {"Sr 4d": 0.23, "Sn 5s": 0.063, "Sn 5p": 0.37, "Ge 4s": 0.026, "Ge 4p": 0.22}}, "ground_state": {"method": "r²SCAN", "program": "our DFT code", "energy_above_hull_meV_per_atom": 36, "magnetic_order": "none"}, "repeats": [{"of": "the analysis of the shells", "report": ["Our own script projected VASP's r²SCAN states of our DFT code's structure on free atoms' orbitals, made orthogonal by Löwdin's method, so counts and shares are approximate.", "Filled states per atom, of the shells that this analysis covers, with their centre, and in brackets their mean energies around the 10% and the 90% mark: Sn 5s, 1.7 electrons at −6.82 eV (−8.41 to −2.77); Sn 5p, 3.2 electrons at −1.82 eV (−4.65 to −0.49); Ge 4s, 1.5 electrons at −8.55 eV (−10.92 to −3.76); Ge 4p, 3.3 electrons at −2.77 eV (−7.36 to −0.79).", "Energies are from the Fermi level, and states are counted down to −17 eV. A shell may have gaps between its marks, and a little weight in a distant band can pull either one far out."]}, {"of": "the analysis of the Fermi level", "report": ["Our own script projected VASP's r²SCAN states of our DFT code's structure on free atoms' orbitals, made orthogonal by Löwdin's method, so counts and shares are approximate.", "States at the Fermi level, per eV and per atom of each element: Sr 4d 0.229, Sn 5s 0.064, Sn 5p 0.371, Ge 4s 0.026 and Ge 4p 0.220. So the states there are 32% Sr 4d, 4% Sn 5s, 26% Sn 5p, 4% Ge 4s, 31% Ge 4p and 4% in other orbitals. The d shell of Sr is wide enough to take in part of its neighbours' states, so its share can be too high.", "All the states, of both spins, per eV and atom: 0.288 at the Fermi level. Below it they average 0.322 over 0.3 eV and 0.450 over 1.5 eV, and above it 0.293 and 0.421.", "Within 1.5 eV of the Fermi level, and averaged over about 0.1 eV, that density is highest (0.68) at the lower end of that range. It is lowest (0.28) at +0.05 eV."]}], "notes_on_the_results": {"notes": ["Within 1.5 eV of the Fermi level the density of states, per eV and atom and averaged over about 0.1 eV, is highest (0.68) at the lower end of that range. Within 1.5 eV of the Fermi level it is lowest (0.29) at +0.05 eV.", "The remaining notes are on the crystal's structure and ground state.", "Learned potentials relaxed some other structures of this formula and put them higher, and DFT didn't calculate them, so one may still be lower."]}, "run_times": {"this_property": ["Our DFT code, r²SCAN single point with density of states, 2 runs (5 atoms, 648 k-points, 4,046-point k-mesh for the density of states): 23 to 25 s each on 16 vCPUs.", "Of these, the runs added for the analysis of the shells (methods run: r²SCAN) used 6.1 vCPU-minutes.", "Of these, the runs added for the analysis of the Fermi level (methods run: r²SCAN) used 6.7 vCPU-minutes.", "A calculation may also rest on runs that weren't added for it."]}}